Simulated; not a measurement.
{"property": "local vibrational modes of a defect", "host": "anatase TiO₂", "formula": "TiO2", "defect": "N on a site of O paired with N on a site of O", "symbol": "N_O–N_O", "charge": "+2", "space_group_of_the_host": "I4_1/amd", "series": ["Local modes of N on a site of O paired with another defect, in anatase TiO₂", "Local modes of N_O–N_O in anatase TiO₂, by charge", "Local modes of N_O–N_O(+2) across hosts"], "method": "Every value is calculated by DFT, and not measured, in the plane-wave PAW program VASP 6.6.1, and is in the meta-GGA r²SCAN unless it's under another method's name. The cell has 72 sites, on the lattice of r²SCAN in our DFT code, with one mean-value k-point, a cutoff of 500 eV and the PAW files N_GW_new, O_GW_new and Ti_sv_GW. Its charge has a uniform background, and its forces no correction for that. Each run began with a rough one in PBEsol, from neutral atoms, whose mismatch in charge can set off a BRMIX warning there. The form and spin that it starts from were the lowest at this charge in HSE06, in a search of many sites, shapes and spins in our DFT code, on an earlier build, in which this charge is stable for some Fermi levels. That leaves out states whose carrier spreads into the host's bands. Such a search misses a lower form in about 4% of cases. r²SCAN relaxed that start, and moved each light atom (N#2 and N#1) by ±0.02 Å along three axes. The other force constants began as the perfect supercell's in r²SCAN, with guessed springs for new bonds. Those that a local mode needs were then calculated, by further moves along it, until at least 95% of it lay along calculated moves. That analysis is by our own code. To compare methods, the screened hybrid HSE06 and the GGAs PBEsol and RPBE were each set to relax the defect in that cell, and to move it there along the highest of those modes, up to three (only the highest of a degenerate set), allowing for a small change in their shape. All keep that one lattice. Each method's own would change its values. There is no dispersion term, spin–orbit coupling, temperature or zero-point expansion of the lattice.", "lab_check": "For modes of heavier atoms, r²SCAN passed a check against 45 measured lines in semiconductors, with none in an oxide. It found no mode for one. Its harmonic values of the rest were 2.0% off on average and 9% at worst, and its changes between defects in one host were 8% off, with the right sign in 269 of the 270 that were over 3%. HSE06 was about 2% off, and PBEsol and RPBE 3 to 4% too low. Over both H and heavier atoms, 45 isotope shifts were 4.6% off. Most of the measured lines were read in abstracts, reviews and tables, and no mode in a gap of the host's bands was among them.", "known_error": "In 95 defects in oxides, nitrides and other crystals with wide gaps, a cell of about twice this size changed local modes by 0.5% on average and 2.6% at most, but for one that relaxed otherwise. A 2×2×2 k-mesh changed those of about 120 defects by 0.2% on average and 3% at most. Harder PAW files at 950 eV changed 115 defects' modes by 0.5% on average and 7% at most. Moving every atom changed three defects' by at most 0.2%. A mode near a band's edge can count as local in one cell and not in another, and one can be missed if it's weakly localised, above all in a gap, or if it lies mostly on a displaced neighbour. Under 1,000 cm⁻¹ HSE06's values, which come from its forces, are now and then rough. ", "definitions": "A local mode here lies outside the perfect crystal's phonon bands (over 1% above their top, or in a gap and 2.5% clear of them), and has at least 30% of its kinetic energy on the light atoms and their neighbours. The defect's other atoms may have modes of their own, which are given apart, and only where they were calculated and lie over 2% above the bands. The point group is that of the atoms within about 3 Å of the defect, to 0.05 Å. Modes that it makes degenerate are given as one, at their mean, since the cell's shape and its k-points can split them, and can lower the point group too. Wavenumbers are harmonic unless they're called anharmonic, and are for each element's commonest isotope. Whether a mode shows in infrared absorption or Raman scattering isn't calculated. A light atom's force constants and own wavenumbers are with every other atom held, along its three principal axes, and aren't lines of a spectrum. Its quartiles are those of the wavenumbers among which its kinetic energy along that axis is shared once all atoms move. Inside the host's bands these are rough, since they rest mostly on the perfect crystal's force constants, and are no sharp lines. A small v is a vacancy.", "structure_in_r²SCAN": {"shape": "One N lies 0.63 Å from a 3-fold site of O, with 1 N at 1.23 Å and 3 Ti at 1.98 to 2.74 Å. One N lies 0.62 Å from a 3-fold site of O, with 1 N at 1.23 Å and 3 Ti at 1.99 to 2.72 Å. Those two atoms are 1.23 Å apart.", "point_group": "Ci, but within 0.15 Å of C2h", "atoms_Å": {"N#1": "0.000 0.000 0.000", "N#2": "0.011 0.843 -0.893", "Ti#3": "-0.014 1.673 1.069", "Ti#4": "0.026 -0.839 -1.951", "Ti#5": "-0.007 3.460 -1.631", "Ti#6": "0.018 -2.632 0.751"}, "largest_force_left_eV/Å": 0.003}, "electrons_in_r²SCAN": {"net_spin_μB": 0, "least_gap_within_one_spin_at_the_k_point_eV": 2.02, "energies_of_other_net_spins_above_it_unrelaxed_eV": {"2 μB": 1.68}}, "top_of_the_host's_phonon_bands_in_r²SCAN": "886 cm⁻¹, from the force constants of a perfect cell of 162 sites. Those lack the long-range field of the longest longitudinal optical waves, which may lie higher, or in a gap. Without that field a gap among the optical bands can also close, and a mode in it then isn't listed.", "local_modes": [{"r²SCAN_wavenumber_cm⁻¹": 1567, "degeneracy": 1, "lies": "77% above the host's phonon bands", "motion": "It mainly stretches N#1–N#2.", "shares_of_its_kinetic_energy": {"N#1": 0.5, "N#2": 0.5}, "moves_for_a_longest_of_1": {"N#1": "-0.01 -0.69 0.72", "N#2": "0.01 0.69 -0.72"}, "changes_of_bonds_with_those_moves": {"N#1–N#2": 2.0, "N#2–Ti#4": 0.22, "N#2–Ti#3": 0.42, "N#2–Ti#5": -0.86, "N#1–Ti#3": 0.21, "N#1–Ti#4": 0.41, "N#1–Ti#6": -0.86}, "direction_of_N#2's_move": "44° from the c axis", "isotopes_in_r²SCAN": [{"change": "¹⁵N in place of ¹⁴N at N#2 and N#1", "wavenumber_cm⁻¹": 1514, "shift_cm⁻¹": -52.8}], "by_method_cm⁻¹": {"r²SCAN": 1567, "HSE06": 1636, "PBEsol": 1556, "RPBE": 1525}, "methods'_range_as_%_of_their_mean": 7.1}], "light_atoms_in_r²SCAN": [{"atom": "N#2", "neighbours_Å": {"N#1": 1.229, "Ti#4": 1.987, "Ti#3": 2.13, "Ti#5": 2.719}, "principal_axes": [{"axis": "0.01 0.70 -0.72", "force_constant_eV/Å²": 63.7, "own_wavenumber_cm⁻¹": 1112, "quartiles_cm⁻¹": [70, 730, 1570]}, {"axis": "0.01 -0.72 -0.70", "force_constant_eV/Å²": 21.7, "own_wavenumber_cm⁻¹": 649, "quartiles_cm⁻¹": [610, 700, 710]}, {"axis": "1.00 0.00 0.01", "force_constant_eV/Å²": 4.64, "own_wavenumber_cm⁻¹": 300, "quartiles_cm⁻¹": [220, 300, 350]}]}, {"atom": "N#1", "neighbours_Å": {"N#2": 1.229, "Ti#3": 1.985, "Ti#4": 2.124, "Ti#6": 2.737}, "principal_axes": [{"axis": "0.01 0.69 -0.72", "force_constant_eV/Å²": 63.7, "own_wavenumber_cm⁻¹": 1112, "quartiles_cm⁻¹": [70, 700, 1570]}, {"axis": "0.01 -0.72 -0.69", "force_constant_eV/Å²": 22.1, "own_wavenumber_cm⁻¹": 655, "quartiles_cm⁻¹": [610, 710, 710]}, {"axis": "1.00 0.00 0.01", "force_constant_eV/Å²": 4.59, "own_wavenumber_cm⁻¹": 299, "quartiles_cm⁻¹": [220, 300, 350]}]}], "bonds_by_method_Å": {"N#1–N#2": {"r²SCAN": 1.229, "HSE06": 1.223, "PBEsol": 1.234, "RPBE": 1.24}}, "host_crystal": {"primitive_cell_Å": ["-3.7775 0.0000 0.0000", "0.0000 -3.7775 0.0000", "1.8888 1.8888 4.7904"], "supercell_matrices": {"72 sites": [[-1, -1, -2], [-2, 2, 0], [3, 1, 1]]}}, "run_times": ["r²SCAN relaxation, force constants and local modes, in VASP, in the small cell (72 atoms): 3,332 s on 16 vCPUs (AMD EPYC).", "HSE06 relaxation and displacements, in VASP, in the small cell (72 atoms): 4,192 s on 32 vCPUs (AMD EPYC).", "PBEsol relaxation and displacements, in VASP, in the small cell (72 atoms): 789 s on 16 vCPUs (Intel Xeon).", "RPBE relaxation and displacements, in VASP, in the small cell (72 atoms): 1,091 s on 16 vCPUs (AMD EPYC).", "r²SCAN single point at another spin, in VASP, in the small cell (72 atoms): 225 s on 16 vCPUs (AMD EPYC)."]}